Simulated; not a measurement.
{"film": "amorphous InGaZnO₄ (cooled at 3 K/ps)", "defect": "an oxygen vacancy", "series": "Oxygen vacancies in amorphous InGaZnO₄ (cooled at 3 K/ps), from site to site", "method": "Plane-wave PAW DFT in our DFT code, at the one k-point (¼, ¼, ¼) and at the film's own fixed lattice. r²SCAN found the structures, with the middle of a smooth cutoff at 330 eV in the searches and then at 540 eV. HSE06, DD-PBE0 and HISS are single points at those structures, at 510 eV. DD-PBE0 has 1/ε∞ = 0.275 of exact exchange, by the film's calculated ε∞, and HISS is a double range-separated hybrid. An even number of electrons was relaxed without spin, and then tested for a lower magnetic state in r²SCAN, but in the hybrids only at saddles with a narrow gap. \"HSE06, relaxed\" is no single point, but has each structure converged again in HSE06. At each charge DFT relaxed starting structures about the site, and for a full shell that stayed there a learned potential proposed more. The lowest form at the site was taken, which needn't be the lowest in the cell. Where hops were searched, it then settled, step by step, into any lower minimum that it reaches with its electrons kept, either over less than 0.2 eV or, if that minimum is no hop away, by a way no higher than its lowest hop. Values are for the settled form unless they say otherwise. A vacancy lies at that O site of the perfect film which is left over when all O are matched to those by the least movement, so it can move while trapped electrons stay on some of the same metals. An ionised one often settles at another site, and its main level then includes that move. Annealing, which wasn't done, would let an ionised one find lower sites and the glass close up further about it, and so raise its levels. A hop moves an O or H by over 1.5 Å to another site, or changes what an H is bonded to. It keeps any trapped electrons at every minimum and saddle on its way, and in r²SCAN has a barrier back of at least 0.15 eV. Its barrier is r²SCAN's highest saddle over the start, with no zero-point energy or correction for images. Where it has several, those within 0.1 eV of that one were tested too, and some lower ones, as where its prefactor is large. Its rate adds the waiting time over any of them that lengthens the wait by a quarter or more in some method. An untested one may still be the slowest. A rate is along that one way, and counts no time in any minimum but the start. A hop's end may fall further. A single hop may be undone, so these aren't the activation energies of diffusion. Climbing-image nudged elastic bands (NEBs) ran towards the likeliest neighbouring minima. A saddle was sought at each hump, and any that converged was relaxed down both sides, until saddles, or NEBs with no hump, joined the two ends, or a few rounds had run. The lowest hops found are given, with each sort of end in turn. Rates are from harmonic transition-state theory with quantum modes and no thermal expansion, times Skodje and Truhlar's tunnelling factor for a parabolic barrier. A prefactor is one saddle's rate divided by exp(−barrier/kT), so it includes the zero-point energy, which the barrier leaves out. Every method's rate has r²SCAN's prefactor, in which any other mode within 15 cm⁻¹ of zero counts as 15. The modes are the whole cell's, at the lower cutoff. Structures and charges are r²SCAN's. In, Ga and Zn count as bonded to O within 2.65, 2.35 and 2.5 Å, and to H within 2.45, 2.2 and 2.25. A bond to O is broken or made if it passes that by 0.15 Å on both sides. Coordinates are in Å from the O, the vacant site, the H or the middle of two H.", "film's_making": "The film is modelled by 8 cubic, periodic and stoichiometric cells of 168 atoms, with no surface and no hydrogen of their own. A learned potential cooled each from a melt, at 3 K/ps from 1,900 to 700 K, at no pressure. r²SCAN relaxed the cells to zero pressure, though a cube keeps a shear stress of about 1 GPa, and aged them: it put a vacancy (neutral, and +2) or a proton at each O, or a hydride beside each metal atom, relaxed, undid that and relaxed again, and kept any form that was over 0.04 eV lower with no O–O or metal–metal bond. A wider search can still find lower ones. A sputtered or ALD film isn't made so, and its structure may differ.", "known_errors": "At 34 sites r²SCAN's search was repeated with twice the effort and another seed. Of their 50 lowest barriers, 37 stayed within 0.05 eV. The rest moved by a median of 24%, and three several-fold, mostly as the defect began in another form. At the full cutoff and with opposite finite differences, 12 hops' r²SCAN prefactors moved by 0.08 of a decade (root mean square; 20%), but the harmonic approximation itself wasn't tested. Converged again in cells eight times as large, in r²SCAN at the lower cutoff, 61 barriers moved by 0.10 eV (root mean square; 12% of their mean), and most where the defect rearranges the film widely. Nine more had saddles whose filled level lay over r²SCAN's conduction edge or within 0.3 eV of it, and at least four of those ionised. Even with their electrons kept at the defect, the nine fell by 25% on average (17% in HSE06 at those structures), and two by over 75%. At the same structures, 31 r²SCAN barriers differed in VASP by 0.05 eV (root mean square; 6%). Against the RPA at the same structures, 36 barriers of defects with H were on average 12% lower in r²SCAN, and 7 to 8% in HSE06 and DD-PBE0, while HISS's scattered by 12%. For 24 of bare vacancies, the root mean square difference was 5% in HSE06 and DD-PBE0, 10% in r²SCAN and 14% in HISS. ", "lab_check": "We found no measured barrier or rate that is known to be this defect's, so these values are unchecked. Models of films' anneals and transistors' drift that were built on like calculations have missed their tests against measurements.", "cell": {"atoms": "In24 Ga24 Zn24 O96", "side_Å": 12.9, "film's_density_g/cm³": 5.88}, "site": "cell 6, site 148 (InGaZn), an O that was chosen at random, apart from its cell's others", "charges": [{"charge": "+2", "start": {"vacant_O_site_in_the_perfect_film": {"its_metals_(and_how_many_O_each_has)": "Ga at 1.82 Å (4 O), Zn at 1.91 Å (4 O), In at 2.07 Å (6 O)", "Bader_charge_e": -1.29, "electron's_potential_energy_over_the_mean_at_O_eV": -0.14}}, "search": "11 relaxations at neighbouring places, 20 NEBs and 19 saddles", "hops": [{"hop": "the vacancy moves", "saddles_on_the_way": 3, "at_the_highest": "a rearrangement on the way", "film's_change": {"furthest_move": "O by 1.99 Å", "move_over_0.5_Å": "12 O, 3 Zn, 3 In and 2 Ga", "bonds_broken": "4 In–O, 3 Ga–O and 7 Zn–O", "bonds_made": "3 In–O, 3 Ga–O and 5 Zn–O"}, "saddle": {"its_unstable_mode_moves_most": "O", "moving_O's_metals": "Ga at 1.80 Å (4 O), Zn at 1.81 Å (3 O)", "atoms_within_3.5_Å_of_the_moving_O_xyz": "O 0.00 0.00 0.00; Ga -0.10 -1.52 0.97; Zn -1.04 0.64 -1.34; O 0.21 2.74 -0.12; O 1.56 -1.62 1.71; O -0.14 -2.84 -0.38; In -2.63 0.34 1.16; O -1.53 -1.32 2.09; Ga 1.67 2.23 0.86; In 2.87 -0.74 0.25; O -2.87 0.13 -0.93; O 2.88 1.27 -0.13; O 1.52 1.35 2.51; O 2.31 -1.34 -2.07; O -1.13 1.98 -2.63", "imaginary_wavenumber_cm⁻¹": 109}, "end": {"metals_about_the_emptied_site": "Ga2Zn"}, "end_over_the_start_eV": {"r²SCAN": -0.52, "HSE06": -0.49, "DD-PBE0": -0.45, "HISS": -0.3, "HSE06, relaxed": -0.49}, "barrier_eV": {"r²SCAN": 0.8, "HSE06": 0.8, "DD-PBE0": 0.81, "HISS": 0.83, "HSE06, relaxed": 0.8}, "barrier's_range_across_methods": {"eV": 0.03, "percent_of_their_mean": 4}, "zero-point_change_eV": 0.0, "other_saddles_that_slow_it": [{"over_r²SCAN's_highest_eV": {"r²SCAN": -0.06, "HSE06": -0.1, "DD-PBE0": -0.11, "HISS": -0.16}, "imaginary_wavenumber_cm⁻¹": 130, "zero-point_change_eV": 0.03, "prefactor_THz": {"100 °C": 6.9, "250 °C": 8.8, "400 °C": 9.7}}], "rates": {"100 °C": {"prefactor_THz": 15.0, "log10_of_the_rate_per_second": {"r²SCAN": 2.3, "HSE06": 2.4, "DD-PBE0": 2.2, "HISS": 2.0, "HSE06, relaxed": 2.3}, "range_in_decades": 0.4}, "250 °C": {"prefactor_THz": 17.0, "log10_of_the_rate_per_second": {"r²SCAN": 5.3, "HSE06": 5.5, "DD-PBE0": 5.4, "HISS": 5.2, "HSE06, relaxed": 5.4}, "range_in_decades": 0.3}, "400 °C": {"prefactor_THz": 18.0, "log10_of_the_rate_per_second": {"r²SCAN": 7.0, "HSE06": 7.2, "DD-PBE0": 7.1, "HISS": 7.0, "HSE06, relaxed": 7.1}, "range_in_decades": 0.2}}, "notes": ["Its rates count the other saddle given too, while the barrier and the prefactor beside them are those of r²SCAN's highest alone. A height over it is from single points at both saddles, as the search left them, with spin tested only at a narrow gap. Relaxed HSE06 takes HSE06's."]}, {"hop": "the vacancy moves", "saddles_on_the_way": 1, "film's_change": {"furthest_move": "O by 2.25 Å", "move_over_0.5_Å": "3 O, 1 Zn and 2 Ga", "bonds_broken": "1 Ga–O and 1 Zn–O", "bonds_made": "2 Ga–O"}, "saddle": {"its_unstable_mode_moves_most": "O", "moving_O's_metals": "Zn at 1.79 Å (3 O), In at 2.00 Å (6 O)", "atoms_within_3.5_Å_of_the_moving_O_xyz": "O 0.00 0.00 0.00; Zn -1.46 1.00 0.27; In 0.56 -1.83 -0.60; O -0.24 -2.27 1.61; O 2.76 -0.61 -0.02; Ga -0.21 -0.98 2.85; O -1.26 2.68 -0.70; O 1.62 2.11 -1.53; Ga 2.82 0.74 -1.34; O -1.37 -2.84 -0.78; O -3.00 1.02 1.33", "imaginary_wavenumber_cm⁻¹": 151}, "end": {"metals_about_the_emptied_site": "InGaZn"}, "end_over_the_start_eV": {"r²SCAN": -1.48, "HSE06": -1.52, "DD-PBE0": -1.51, "HISS": -1.54, "HSE06, relaxed": -1.57}, "barrier_eV": {"r²SCAN": 1.0, "HSE06": 0.99, "DD-PBE0": 1.0, "HISS": 1.0, "HSE06, relaxed": 0.99}, "barrier's_range_across_methods": {"eV": 0.02, "percent_of_their_mean": 2}, "zero-point_change_eV": -0.01, "rates": {"100 °C": {"prefactor_THz": 29.0, "log10_of_the_rate_per_second": {"r²SCAN": 0.0, "HSE06": 0.1, "DD-PBE0": 0.0, "HISS": -0.1, "HSE06, relaxed": 0.1}, "range_in_decades": 0.2}, "250 °C": {"prefactor_THz": 30.0, "log10_of_the_rate_per_second": {"r²SCAN": 3.9, "HSE06": 4.0, "DD-PBE0": 3.9, "HISS": 3.8, "HSE06, relaxed": 4.0}, "range_in_decades": 0.2}, "400 °C": {"prefactor_THz": 31.0, "log10_of_the_rate_per_second": {"r²SCAN": 6.0, "HSE06": 6.1, "DD-PBE0": 6.0, "HISS": 6.0, "HSE06, relaxed": 6.1}, "range_in_decades": 0.1}}}, {"hop": "the vacancy moves", "saddles_on_the_way": 1, "at_the_highest": "a rearrangement on the way", "film's_change": {"furthest_move": "O by 3.18 Å", "move_over_0.5_Å": "10 O, 4 Zn, 3 In and 2 Ga", "bonds_broken": "5 In–O, 1 Ga–O and 6 Zn–O", "bonds_made": "4 In–O, 3 Ga–O and 4 Zn–O"}, "saddle": {"its_unstable_mode_moves_most": "O", "moving_O's_metals": "In at 2.12 Å (6 O), In at 2.20 Å (5 O)", "atoms_within_3.5_Å_of_the_moving_O_xyz": "O 0.00 0.00 0.00; In -0.21 0.11 2.11; In -0.77 -1.37 -1.53; Zn 2.40 0.10 -0.71; Ga -2.15 1.25 -0.66; O -1.29 0.67 -2.15; O -2.15 -0.94 1.81; In 1.64 -2.58 0.71; O 1.18 -1.49 2.53; O -0.02 -3.15 -0.45; Ga 0.10 1.75 -2.71; O 1.88 1.14 2.37; O 3.08 -1.00 0.68; O 2.69 1.93 -0.58", "imaginary_wavenumber_cm⁻¹": 198}, "end": {"metals_about_the_emptied_site": "In3Zn"}, "end_over_the_start_eV": {"r²SCAN": -1.07, "HSE06": -1.19, "DD-PBE0": -1.18, "HISS": -1.23, "HSE06, relaxed": -1.18}, "barrier_eV": {"r²SCAN": 1.02, "HSE06": 0.95, "DD-PBE0": 0.96, "HISS": 0.96, "HSE06, relaxed": 0.95}, "barrier's_range_across_methods": {"eV": 0.07, "percent_of_their_mean": 7}, "zero-point_change_eV": 0.0, "rates": {"100 °C": {"prefactor_THz": 27.0, "log10_of_the_rate_per_second": {"r²SCAN": -0.3, "HSE06": 0.6, "DD-PBE0": 0.5, "HISS": 0.5, "HSE06, relaxed": 0.6}, "range_in_decades": 1.0}, "250 °C": {"prefactor_THz": 30.0, "log10_of_the_rate_per_second": {"r²SCAN": 3.7, "HSE06": 4.3, "DD-PBE0": 4.2, "HISS": 4.2, "HSE06, relaxed": 4.3}, "range_in_decades": 0.7}, "400 °C": {"prefactor_THz": 31.0, "log10_of_the_rate_per_second": {"r²SCAN": 5.9, "HSE06": 6.4, "DD-PBE0": 6.3, "HISS": 6.3, "HSE06, relaxed": 6.4}, "range_in_decades": 0.5}}}]}, {"charge": "0", "start": {"vacant_O_site_in_the_perfect_film": {"its_metals_(and_how_many_O_each_has)": "Ga at 1.82 Å (4 O), Zn at 1.91 Å (4 O), In at 2.07 Å (6 O)", "Bader_charge_e": -1.29, "electron's_potential_energy_over_the_mean_at_O_eV": -0.14}, "trapped_electrons": {"of_the_highest_filled_level": "Ga with 3 O has 13% (and gains 0.66 e), Zn with 3 O has 11% (and gains 0.34 e), In with 5 O has 7% (and gains 0.31 e)", "closest_of_those_metals": "Ga–Zn at 2.71 Å, against 3.23 in the perfect film"}}, "search": "12 relaxations at neighbouring places, 24 NEBs and 24 saddles", "ionising": "It can give electrons to the conduction band. In r²SCAN the lowest such way found has its top 1.39 eV over the start. That is only an upper bound, and has no rate, since the band lies well over its true edge at this k-point. That way is lower than any hop that was found at this charge, so in r²SCAN it would probably ionise first.", "hops": [{"hop": "the vacancy moves", "saddles_on_the_way": 3, "at_the_highest": "a rearrangement on the way", "film's_change": {"furthest_move": "O by 2.26 Å", "move_over_0.5_Å": "3 O, 1 In and 1 Ga", "bonds_broken": "3 In–O, 2 Ga–O and 2 Zn–O", "bonds_made": "1 In–O, 4 Ga–O and 1 Zn–O"}, "saddle": {"its_unstable_mode_moves_most": "O", "moving_O's_metals": "Zn at 1.94 Å (3 O), Ga at 1.97 Å (5 O), Ga at 2.27 Å (4 O)", "atoms_within_3.5_Å_of_the_moving_O_xyz": "O 0.00 0.00 0.00; Zn 1.74 0.16 0.83; Ga -1.44 -0.56 -1.22; Ga 1.41 -0.74 -1.61; O -2.51 0.61 -0.08; O -0.10 -1.74 -1.98; Ga -1.80 1.40 1.50; O 1.89 2.14 0.40; O 1.43 0.90 -2.48; O -1.38 0.74 -2.57; Zn -1.66 2.27 -1.18; Ga 1.56 2.38 -1.44; O 1.94 0.11 2.73; Zn 0.27 3.24 1.00", "imaginary_wavenumber_cm⁻¹": 180}, "end": {"trapped_electrons": {"of_the_highest_filled_level": "In with 5 O has 24% (and gains 0.81 e), Zn with 3 O has 14% (and gains 0.28 e)", "closest_of_those_metals": "In–Zn at 2.75 Å, against 3.39 in the perfect film"}, "metals_about_the_emptied_site": "InGaZn2"}, "end_over_the_start_eV": {"r²SCAN": 1.18, "HSE06": 1.04, "DD-PBE0": 1.05, "HISS": 1.07, "HSE06, relaxed": 1.04}, "barrier_eV": {"r²SCAN": 1.42, "HSE06": 1.38, "DD-PBE0": 1.4, "HISS": 1.47, "HSE06, relaxed": 1.38}, "barrier's_range_across_methods": {"eV": 0.1, "percent_of_their_mean": 7}, "zero-point_change_eV": -0.02, "rates": {"100 °C": {"prefactor_THz": 5.5, "log10_of_the_rate_per_second": {"r²SCAN": -6.4, "HSE06": -5.9, "DD-PBE0": -6.2, "HISS": -7.2, "HSE06, relaxed": -5.9}, "range_in_decades": 1.3}, "250 °C": {"prefactor_THz": 5.1, "log10_of_the_rate_per_second": {"r²SCAN": -1.0, "HSE06": -0.6, "DD-PBE0": -0.8, "HISS": -1.5, "HSE06, relaxed": -0.6}, "range_in_decades": 0.9}, "400 °C": {"prefactor_THz": 4.9, "log10_of_the_rate_per_second": {"r²SCAN": 2.1, "HSE06": 2.4, "DD-PBE0": 2.2, "HISS": 1.7, "HSE06, relaxed": 2.3}, "range_in_decades": 0.7}}}], "notes": ["Its first way out only rearranged the O about it, while its electrons stayed on the same two metals. The search went on past such minima, and counted them as its own site."]}], "note_on_the_runs": "A run of rough relaxations has up to four, with the time of all and the steps of the longest.", "run_times": ["rough r²SCAN relaxations of a search, in our DFT code, 6 runs (167 atoms): 258 to 571 s each on 8 vCPUs (AMD EPYC).", "rough r²SCAN bands, with their saddles and descents, in our DFT code, 43 runs (167 atoms): 109 to 1,215 s each on 8 vCPUs (AMD EPYC, Intel Xeon).", "r²SCAN saddle search and single point, in our DFT code, 5 runs (167 atoms): 214 to 475 s each on 8 vCPUs (AMD EPYC, Intel Xeon).", "single points in HSE06, DD-PBE0, HISS, with the search for lower states, in our DFT code, 6 runs (167 atoms): 39 to 81 s each on one H200.", "HSE06 saddle search and single point, in our DFT code, 3 runs (167 atoms): 26 to 28 s each on one H200.", "r²SCAN relaxation and single point, in our DFT code, 4 runs (167 atoms): 165 to 369 s each on 8 vCPUs (AMD EPYC, Intel Xeon).", "HSE06 relaxation and single point, in our DFT code, 3 runs (167 atoms): 21 to 29 s each on one H200.", "the whole cell's rough r²SCAN force constants, by finite differences, in our DFT code, 5 runs (167 atoms): 154 to 211 s each on one H200.", "rough r²SCAN bands, with their saddles and descents, in our DFT code (167 atoms): 40 s on one H100.", "single points in HSE06, DD-PBE0, HISS, with the search for lower states, in our DFT code, 2 runs (167 atoms): 49 to 67 s each on one H100.", "HSE06 saddle search and single point, in our DFT code (167 atoms): 29 s on one H100.", "HSE06 relaxation and single point, in our DFT code (167 atoms): 47 s on one H100.", "the whole cell's rough r²SCAN force constants, by finite differences, in our DFT code, 2 runs (167 atoms): 182 to 231 s each on one H100.", "single points in r²SCAN, HSE06, DD-PBE0, HISS, with the search for lower states, in our DFT code, 2 runs (167 atoms): 41 to 54 s each on one H100."]}